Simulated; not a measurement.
{"formula": "Ba3Ir4Si16", "space_group": "I4/mmm", "property": "plasma frequency and Fermi velocity", "method": {"name": "r²SCAN", "program": "The DFT code and BoltzTraP2 26.3.1", "known_error": "In our tests on 28 metals, its plasma frequencies missed the measured ones by 13% in the median and were mostly too high, most of all in the magnets Fe and FeSn, at 1.7 and 2.6 times the measured."}, "notes": ["BoltzTraP2 interpolated the bands from 6664 irreducible k-points. The sums over the Fermi surface are at 300 K, without spin–orbit coupling. The plasma frequency is Drude's, unscreened. All electrons are taken to have one mean free path λ, which isn't calculated. Correlations that make electrons heavier are left out."], "values": {"plasma_frequency_eV": 3.3, "rms_fermi_velocity_1e5_m_per_s": 3.91, "resistivity_times_mean_free_path_1e-16_ohm_m2": 19.2, "lowest_plasma_frequency_eV": 2.94, "highest_plasma_frequency_eV": 3.47, "resistivity_times_mean_free_path_along_best_axis_1e-16_ohm_m2": 18.0, "resistivity_times_mean_free_path_along_worst_axis_1e-16_ohm_m2": 22.2}, "structure": {"cell": {"a": 6.232, "c": 22.178}, "sites": [["Ba", "2a", 0, 0, 0], ["Ba", "4d", 0, 0.5, 0.25], ["Ir", "8g", 0, 0.5, 0.09], ["Si", "4e", 0, 0, 0.1963], ["Si", "4e", 0, 0, 0.3072], ["Si", "8j", 0.2233, 0.5, 0], ["Si", "16m", 0.2438, 0.2438, 0.1331]], "relaxed_in": "r²SCAN", "starting_structure": "a guess, made by putting other elements into another crystal's structure, and relaxing or resizing it with learned potentials"}, "ground_state": {"method": "r²SCAN", "program": "dft", "energy_above_hull_meV_per_atom": 83, "magnetic_order": "none"}, "notes_on_the_results": {"notes": ["The plasma frequency is 3.47 eV in the ab plane and 2.94 along c, with a root mean square of 3.30. On their own k-mesh, these sums have 0.51 states per eV and atom at the Fermi level.", "The resistivity times λ is 18.0 × 10⁻¹⁶ Ω m² in the ab plane and 22.2 along c, with a harmonic mean of 19.2."]}, "run_times": {"this_property": ["r²SCAN single point with band energies, 21 runs (23 atoms, 100 k-points): from 11 s (bands at 30 k-points) to 1.8 min (bands at 840 k-points) on 16 vCPUs, summing to 20 min.", "BoltzTraP2, band interpolation and Boltzmann transport, 6 runs (23 atoms, 8 bands): from 3 s (60 irreducible k-points) to 37 s (2,360 irreducible k-points) on 4 vCPUs (AMD EPYC), summing to 59 s.", "BoltzTraP2, band interpolation and Boltzmann transport (23 atoms, 8 bands, 6,664 irreducible k-points): 3.2 min on 32 vCPUs (Intel Xeon).", "Together these used 7.2 vCPU-hours."]}}